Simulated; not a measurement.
{"reaction": "Rh(CH2CHCH2)(CO) + SiH2Cl2 → RhH(CH2CHCH2)(SiHCl2)(CO)", "what": "Oxidative addition in the gas: the metal inserts into the Si–H bond of SiH2Cl2.", "abbreviations": {"CH2CHCH2": "allyl"}, "about": "One reaction of two uncharged molecules in the gas. The first is a precursor for atomic layer or chemical vapour deposition, a fragment of one or the product of its earlier exchanges, and the other a co-reactant, etchant, by-product or radical that it may meet. Such reactions run where doses overlap, and are only analogues of those on a surface. The reaction was listed by rule, so the same pair may react faster in another way, and its molecules may never have been made. Each is taken as a monomer, though some, such as BH3 and many of Al's, dimerise. Formulas show which atoms are joined, and no multiple bonds.", "method": {"program": "PySCF 2.15.1, in Gaussian basis sets with density fitting. Elements beyond Kr have scalar-relativistic core potentials, and lighter ones no relativity.", "search": "The learned potential OrbMol-v2 searched each molecule's shapes, conformers and spins. It sought the path from random guesses with the bonds half made, and by drawing the free molecules together, and followed each saddle down on both sides. Isomers of one complex are taken to interconvert freely.", "structures": "The lowest few forms of each molecule and the lowest path's saddles were relaxed in ωB97X-D3(BJ), in def2-TZVP with def2-SVP on C and H. So were that path's intermediates, and the reactants' complex and the deepest one where the potential binds them by over 34 kJ/mol, in one whole spin. That functional also gave the harmonic vibrations (by finite differences), the dipoles, the Mayer bond orders and the Hirshfeld charges, whose free atoms are spherical, spin-restricted Hartree–Fock ones.", "energies": "Single points on those structures in def2-TZVPD, with no counterpoise correction. ωB97M-V is the main method, and each molecule has the spin that is lowest in it. Open shells are unrestricted, and so is a singlet saddle, pair's complex or molecule with a partly filled d shell, where ωB97X-D3(BJ) finds that lower. Those states were tested for stability only in that functional, from which the others start. The d⁰ molecules of Cr, Ru and Os were tested too, unless a doubt says otherwise, but are taken as open shells only where all four functionals prefer that by 8 kJ/mol or more, since exact exchange favours it. Other singlet molecules are restricted and untested. r²SCAN has no exact exchange, and usually puts barriers too low. Spin–orbit coupling is left out, but for the levels of free O, OH and halogen atoms, which are from separate first-order PBE0 runs in our DFT code.", "CCSD(T)": "On restricted Hartree–Fock orbitals with a frozen core, in def2-TZVPP, plus MP2's change on going to def2-QZVPP. It isn't extrapolated to a complete basis. Transition metals' outer s and p shells, and the d shells of Ga to Br and In to I, are correlated in these valence bases with no counterpoise correction, which overbinds their saddles and complexes (by up to 26 kJ/mol, or 39%, in a few tests in MP2).", "thermal_terms": "Ideal gases at 1 bar, of rigid rotors with unscaled harmonic vibrations, each in one conformer. The entropy of modes under about 100 cm⁻¹ is damped by Grimme's formula. All the methods share these terms.", "rates": "Transition-state theory from the free reactants over each saddle, with Eckart's tunnelling. That is in series with their meeting, as hard spheres 5 Å across, and with the products' parting, by detailed balance with such a meeting (or for a single product, with its falling apart at kT/h). They're forward rates, in the limit of high pressure, with any complex in a steady state. An error of 10 kJ/mol changes one eightfold at 300 °C. The shared entropies' error can be tenfold too, and isn't in the spread."}, "known_errors": ["Against measurements on small molecules, ωB97M-V missed three of our five marks. Its reaction enthalpies are off by 7 kJ/mol on average (8%) in 27 cases with no transition metal, which passed, and by 20 (24%) in 14 with one, which missed. Its 16 rates of abstraction are off threefold on average, which passed. Its 12 other rates are off twentyfold, and their changes between like cases by 106%, which missed. The worst are its only two of transition metals: Ti(NMe2)4 with NH3 is ten million times too slow, for no known reason, and Fe(CO)4 with H2, which changes spin, 20,000 times too fast. Its 20 activation energies are off by 7 kJ/mol (42%), which missed. In that order CCSD(T), which lacks that Ti case, is off by 6%, 16%, elevenfold, eightfold and 21%. Four more cases have no calculated rate. Nearly all the rates are of silanes and germanes, and none is of Mo, W, Ru, Rh or Ir, nor of an exchange between centres, a silylation, an addition to an oxo or a transfer of O.", "In 47 random cases with a rate, most of them small, a separate search from other random starts gave one over ten times higher in 1 (2%), by 300,000 times, and over ten times lower in 2.", "DFT refines only the potential's lowest saddle for a stage, unless that fails. "], "molecules": {"Rh(CH2CHCH2)(CO)": {"spin": "singlet", "charges_e": ["Rh +0.19"], "dipole_D": 1.87, "symmetry_number": 1}, "SiH2Cl2": {"spin": "singlet", "reacting_bonds": ["Si–H 1.47 Å, order 0.94"], "charges_e": ["Si +0.35"], "dipole_D": 1.23, "symmetry_number": 2}, "RhH(CH2CHCH2)(SiHCl2)(CO)": {"spin": "singlet", "reacting_bonds": ["Rh–Si 2.25 Å, order 0.90", "Rh–H 1.60 Å, order 0.61"], "charges_e": ["Rh +0.20"], "dipole_D": 4.1, "symmetry_number": 1}}, "the_parted_bond_in_the_product": "Si–H 1.88 Å, order 0.35", "reaction_enthalpy_at_298_K_kJ_mol": {"ωB97M-V": -154.0, "PW6B95-D3(BJ)": -144.8, "PBE0-D3(BJ)": -157.4, "r²SCAN-D4": -166.9, "CCSD(T)": -157.7, "range": "22.1 kJ/mol, 14% of their mean size", "signs": "agree"}, "of_which_zero_point_kJ_mol": 4.6, "reaction_entropy_at_298_K_J_mol_K": -178.0, "ωB97M-V_reaction_free_energy_at_1_bar_kJ_mol": {"100 °C": -87.0, "200 °C": -68.4, "300 °C": -50.0, "400 °C": -31.7}, "paths": [{"whole_spin": "singlet", "tries": 80, "path": "The lowest found. A lower one may exist.", "stages": [{"no_barrier": "On the potential the free reactants can fall together into the product with no barrier. ωB97X-D3(BJ) single points at 18 places on that approach, from +3 to -171 kJ/mol over those molecules in their lowest spins, show none over 4 kJ/mol, though one between two of them wouldn't show, and that functional and basis tend to bind more than ωB97M-V does."}], "lowest_complexes_found": [{"what": "the reactants' complex", "enthalpy_over_the_free_reactants_at_298_K_kJ_mol": {"ωB97M-V": -104.4, "PW6B95-D3(BJ)": -101.6, "PBE0-D3(BJ)": -107.7, "r²SCAN-D4": -118.0, "range": "16.4 kJ/mol, 15% of their mean size", "signs": "agree"}, "entropy_at_298_K_J_mol_K": -176.0, "parting": ["Si–H 1.47 Å, order 0.95"], "forming": ["Rh–Si 2.28 Å, order 0.88", "Rh–H 3.16 Å, order 0.00"], "other_bonds_between_the_two": ["Rh–Cl 2.35 Å, order 0.69"], "charge_on_the_first_reactants_atoms_e": 0.34}]}], "rates": {"no_saddle": "The methods enter only by the reaction's free energy, so their agreement says nothing of the rate's error.", "°C": [100, 200, 300, 400], "log10_rate_constant_cm3_per_molecule_and_s": {"hard spheres": [-9.6, -9.5, -9.5, -9.4]}, "ωB97M-V_log10_chance_per_collision": [0.0, 0.0, 0.0, 0.0], "ωB97M-V_limited_at_300_°C_by": "the reactants' meeting, so this is only a ceiling, and the need to line up can make the real rate far lower"}, "doubts": ["A single product has to lose its energy in collisions, so at a reactor's low pressure the rate can be far lower, or the product may fall apart in another way."], "notes_on_the_results": {"doubts": ["In the product the parted bond is only 0.41 Å longer than it was, so some of it remains, as a bridge or as in a σ complex."]}, "run_times": ["search over shapes, conformers and spins, with the learned potential OrbMol-v2, 3 runs (5 to 16 atoms): 13 to 103 s each on 4 vCPUs (AMD EPYC, Intel Xeon).", "ωB97X-D3(BJ) relaxations and vibrations, and single points in four functionals, in PySCF, 2 runs (11 to 16 atoms): 436 to 3,117 s each on 8 vCPUs (AMD EPYC).", "ωB97X-D3(BJ) relaxations and vibrations, and single points in four functionals, in PySCF (5 atoms): 66 s on 4 vCPUs (AMD EPYC).", "search for a reaction's path, with the learned potential OrbMol-v2 (16 atoms): 490 s on 16 vCPUs (AMD EPYC).", "ωB97X-D3(BJ) single points along a path, in PySCF (16 atoms): 801 s on 8 vCPUs (AMD EPYC).", "ωB97X-D3(BJ) relaxation of a complex, its vibrations, and single points in four functionals, in PySCF (16 atoms): 2,114 s on 8 vCPUs (AMD EPYC).", "CCSD(T) in a triple-zeta basis, and MP2 in that and a quadruple-zeta one, in PySCF (11 atoms): 1,303 s on 16 vCPUs (AMD EPYC).", "CCSD(T) in a triple-zeta basis, and MP2 in that and a quadruple-zeta one, in PySCF (5 atoms): 63 s on 4 vCPUs (AMD EPYC).", "CCSD(T) in a triple-zeta basis, and MP2 in that and a quadruple-zeta one, in PySCF (16 atoms): 5,046 s on 32 vCPUs (AMD EPYC)."]}